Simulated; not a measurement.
{"formula": "GeTa2O6", "space_group": "Cc", "property": "effective masses", "method": {"name": "r²SCAN without spin–orbit coupling or phonons, as the bare bands' conductivity masses, averaged over each edge's carriers at 300 K", "program": "The DFT code and BoltzTraP2 26.3.1", "known_error": "In our tests against HSE06 with spin–orbit coupling, r²SCAN's mean masses were 8% off for the electrons of 12 semiconductors and 13% off for the holes of nine, which were mostly too light."}, "notes": ["A carrier's mass is the harmonic mean over directions.", "The distance to the next band is the least at one k-point, among the states within 0.1 eV of the edge.", "Spin–orbit coupling on its heavy atoms can change the masses markedly.", "Coordinates of k are in the reciprocal axes of the conventional cell.", "The remaining notes are on the crystal's structure and ground state.", "The gap in r²SCAN is typically 20 to 30% too narrow, by our tests."], "caution": "Some of these results are doubtful; see the notes after them.", "structure": {"cell": {"a": 16.899, "b": 4.856, "c": 5.547, "beta": 90.03}, "sites": [["Ge", "4a", 0, 0.1913, 0], ["Ta", "4a", 0.1637, 0.2474, 0.3717], ["Ta", "4a", 0.3269, 0.2544, 0.034], ["O", "4a", 0.0618, 0.0776, 0.299], ["O", "4a", 0.1348, 0.4577, 0.6353], ["O", "4a", 0.2104, 0.0628, 0.0494], ["O", "4a", 0.2739, 0.4359, 0.3448], ["O", "4a", 0.3503, 0.0441, 0.7606], ["O", "4a", 0.4235, 0.4245, 0.0806]], "relaxed_in": "r²SCAN", "starting_structure": "a guess, made by putting other elements into another crystal's structure, and relaxing or resizing it with learned potentials"}, "values": {"electron_mass_mₑ": 2.5, "electron_masses_by_direction_mₑ": {"at 4° from the normal to the ab plane": 1.5, "along b": 2.5, "at 4° from a": 7.2}, "electron_density_of_states_mass_mₑ": 8.2, "effective_density_of_conduction_states_at_300_K_per_cm3": 5.9e+20, "conduction_bottom_at": "near k = (1, 0.22, −0.12)", "distance_to_the_next_conduction_band_eV": 0.11, "hole_mass_mₑ": 2.4, "hole_masses_by_direction_mₑ": {"at 44° from the normal to the ab plane": 1.1, "at 44° from a": 4.4, "along b": 8.7}, "hole_density_of_states_mass_mₑ": 4.3, "effective_density_of_valence_states_at_300_K_per_cm3": 2.3e+20, "valence_top_at": "near k = (1, 0.11, 0)", "distance_to_the_next_valence_band_eV": 0.7}, "ground_state": {"method": "r²SCAN", "program": "dft", "energy_above_hull_meV_per_atom": 18, "magnetic_order": "none"}, "notes_on_the_results": {"notes": ["HSE06 puts the valence top at zone-boundary point k = (1, 0, 0), so the holes' masses may differ from these."]}, "run_times": {"this_property": ["r²SCAN single point with band energies, 5 runs (18 atoms, 36 k-points): from 19 s (bands at 65 k-points) to 52 s (bands at 320 k-points) on 16 vCPUs, summing to 2.7 min.", "r²SCAN single point with band energies (18 atoms, 36 k-points, bands at 2 k-points): 8 s on 4 vCPUs (AMD EPYC).", "BoltzTraP2, band interpolation and Boltzmann transport (18 atoms, 5 bands, 586 irreducible k-points): 5 s on 4 vCPUs (AMD EPYC).", "Together these used 45 vCPU-minutes."]}}